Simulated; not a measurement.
{"formula": "Mn2WSe4", "space_group": "P1", "property": "Bader charges", "method": {"name": "r²SCAN, with Bader's analysis of the density", "program": "our DFT code", "known_error": "In our tests on over 100 crystals, our DFT code's and VASP's mean charges of an element differed by 0.01 e in the median, and by about 0.3 e at most, in perchlorates, where our DFT code's match a calculation with all the electrons."}, "notes": ["Sites are numbered by element in the order of the structure's list, and are given only where an element's atoms differ by 0.05 e or more.", "A Bader charge is not an oxidation state: in a salt it's usually smaller, and in an alloy it also counts how the atoms share the space.", "Our own script averages the atoms' charges, and gives any maximum of the density on a bond between two like atoms of a non-metal or metalloid to those atoms.", "Electrons between the atoms, as in an electride, count as an atom's unless the density has a maximum there.", "The values leave out spin–orbit coupling.", "The remaining notes are on the crystal's structure and ground state.", "Without a U, r²SCAN can turn an insulating sulfide or selenide with moments into a metal, as r²SCAN did GaV₄S₈ in our tests, though most such metals had no gap in HSE06 either.", "r²SCAN can give a metal moments that are too large, or that the real one lacks, and can choose the wrong order."], "caution": "The crystal's structure or ground state is in some doubt; see the notes after the results.", "structure": {"cell": {"a": 6.635, "b": 6.752, "c": 6.89, "alpha": 93.03, "beta": 92.02, "gamma": 94.26}, "sites": [["W", "1a", 0, 0, 0], ["W", "1a", 0.3007, 0.8087, 0.8709], ["Mn", "1a", 0.1019, 0.4368, 0.8191], ["Mn", "1a", 0.1435, 0.6932, 0.204], ["Mn", "1a", 0.7529, 0.6444, 0.9686], ["Mn", "1a", 0.9484, 0.7898, 0.6232], ["Se", "1a", 0.1716, 0.0956, 0.6804], ["Se", "1a", 0.2639, 0.6111, 0.5491], ["Se", "1a", 0.3337, 0.0119, 0.1944], ["Se", "1a", 0.4065, 0.5049, 0.0445], ["Se", "1a", 0.6727, 0.9599, 0.7915], ["Se", "1a", 0.7755, 0.4639, 0.6478], ["Se", "1a", 0.8236, 0.8523, 0.2816], ["Se", "1a", 0.9323, 0.3676, 0.1273]], "relaxed_in": "r²SCAN", "starting_structure": "a guess, made by putting other elements into a known structure and scaling its cell"}, "values": {"mean_charges_e": {"Mn": 0.96, "W": 0.94, "Se": -0.71}, "charges_of_unlike_sites_e": {"Mn1": 0.99, "Mn2": 0.9, "Mn3": 0.99, "Mn4": 0.95, "Se1": -0.72, "Se2": -0.73, "Se3": -0.59, "Se4": -0.72, "Se5": -0.74, "Se6": -0.69, "Se7": -0.75, "Se8": -0.77}, "mean_basin_volumes_Å3": {"W": 15.3, "Mn": 10.9, "Se": 29.0}}, "ground_state": {"method": "r²SCAN", "program": "our DFT code", "energy_above_hull_meV_per_atom": 258, "magnetic_order": "antiferromagnetic"}, "notes_on_the_results": {"notes": ["The remaining notes are on the crystal's structure and ground state.", "Against the structure on which the magnetic orders were first compared, the lowest one's relaxation strains the crystal by up to 1.4% and shifts atoms by up to 0.10 Å."]}, "run_times": {"this_property": ["Our DFT code, r²SCAN single point with Bader charges (28 atoms, 192 k-points, spin-polarised): 15 min on 16 vCPUs (AMD EPYC)."]}}